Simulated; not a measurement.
{"formula": "Fr5BrF4", "space_group": "C2/m", "property": "relaxed structure and formation energy", "method": {"name": "r²SCAN+rVV10", "program": "dft", "known_error": "On compounds with a large volume per atom in our tests, it missed measured formation enthalpies by 0.06 eV per atom and volumes by 1.7% on average."}, "notes": ["A learned potential took the relaxation's first steps, and DFT finished it. No distortion of lower symmetry was looked for, except any that an order of spins or orbitals brings, so the crystal may be unstable against one.", "The values with spin–orbit coupling rest on a further run, with no atom moved. All the others leave it out.", "The hull is built from a list of measured and predicted phases of these elements, in the same method. Most of those were relaxed by a learned potential and then loosely by DFT, which in a few left the potential's cell as it was.", "A label such as Fr1 counts that element's sites, in the structure's order.", "The formation energy is relative to bcc Fr (a calculated form, as the solid has never been made), solid Br₂ and F₂ molecules.", "Our list of phases has no other structure of this formula, so none was compared.", "Nearly all the compounds of Fr from which the hull is built are copies of like elements' compounds, so a missing competing phase is likelier than usual.", "Francium has no stable isotope, so this crystal is radioactive.", "The gap of a halide in r²SCAN+rVV10 is typically 25 to 35% too narrow, by our tests."], "values": {"formation_energy_eV_per_atom": -2.612, "energy_above_hull_meV_per_atom": 50, "band_gap_eV": 4.41, "gap_is_direct": true, "least_direct_gap_eV": 4.41, "density_g_per_cm3": 6.56, "volume_Å3_per_atom": 32.16, "magnetic_order": "none", "formation_energy_with_spin_orbit_eV_per_atom": -2.616, "band_gap_with_spin_orbit_eV": 4.32, "least_direct_gap_with_spin_orbit_eV": 4.32, "dimensions_of_bonding": 3, "is_polar": false, "nearest_neighbours_Å": {"Fr–F": 2.96, "Fr–Br": 3.51}, "neighbours": {"Fr1": "6 F (2 at 3.02 and 4 at 3.07 Å) [FrF₆ octahedron]", "Fr2": "5 F (2 at 3.07, 1 at 3.10 and 2 at 3.12 Å) and 1 Br at 3.51 Å [FrF₅Br octahedron, angles 85 to 96°]", "Fr3": "4 F (2 at 2.96, 1 at 3.03 and 1 at 3.77 Å) and 2 Br at 3.58 Å [FrF₄Br₂ octahedron, uneven bonds, angles 74 to 103°]", "Br": "6 Fr (2 at 3.51 and 4 at 3.58 Å)", "F1": "6 Fr (5 at 2.96 to 3.07 and 1 at 3.77 Å)", "F2": "6 Fr at 3.03 to 3.12 Å"}, "lowest_mixture_of_other_formulas": [{"formula": "FrF", "space_group": "Fm-3m", "share_of_atoms": 0.8, "formation_energy_eV_per_atom": -2.829, "structure_is_by_analogy": true}, {"formula": "FrBr", "space_group": "Pm-3m", "share_of_atoms": 0.2, "formation_energy_eV_per_atom": -1.992, "structure_is_by_analogy": true}], "energy_above_that_mixture_meV_per_atom": 50}, "structure": {"cell": {"a": 14.487, "b": 4.409, "c": 11.524, "beta": 119.1}, "sites": [["Fr", "2a", 0, 0, 0], ["Fr", "4i", 0.2078, 0, 0.8291], ["Fr", "4i", 0.3835, 0, 0.6368], ["Br", "2c", 0, 0, 0.5], ["F", "4i", 0.1984, 0, 0.2675], ["F", "4i", 0.4108, 0, 0.1035]], "relaxed_in": "r²SCAN+rVV10", "before_relaxation": {"source": "a guess, made by putting other elements into another crystal's structure, with its cell estimated from like compounds, by learned potentials and a fit to DFT's volumes", "space_group": "C2/m", "cell": {"a": 14.668, "b": 4.475, "c": 11.824, "beta": 116.86}, "sites": [["Fr", "2a", 0, 0, 0], ["Fr", "4i", 0.2071, 0, 0.8277], ["Fr", "4i", 0.3918, 0, 0.6488], ["Br", "2c", 0, 0, 0.5], ["F", "4i", 0.1886, 0, 0.2555], ["F", "4i", 0.4049, 0, 0.0982]]}}, "notes_on_the_results": {"notes": ["The relaxed crystal is itself among the listed phases, one built by analogy with a form of Cs₅BrF₄.", "No moments survive from a start with parallel spins.", "The band gap is direct, at Γ."]}, "run_times": {"relaxation_and_ground_state": ["The learned potential PET-MAD, first guess at the structure, which DFT may not use (10 atoms): 9 s on 4 vCPUs (AMD EPYC).", "r²SCAN+rVV10 single point, 2 runs (10 atoms): 48 s (20 k-points) and 50 s (30 k-points, spin-polarised) on 4 vCPUs (Intel Xeon).", "r²SCAN+rVV10 single point (10 atoms, 120 k-points): 27 s on 16 vCPUs (Intel Xeon).", "r²SCAN+rVV10 relaxation (10 atoms, 30 k-points, 8 steps): 2.0 min on 16 vCPUs (Intel Xeon).", "r²SCAN+rVV10 single point with band energies (10 atoms, 30 k-points, bands at 73 k-points): 9 s on 16 vCPUs (AMD EPYC).", "r²SCAN+rVV10 single point with band energies (10 atoms, 30 k-points, bands at 5 k-points): 34 s on 4 vCPUs (Intel Xeon).", "r²SCAN+rVV10+SOC single point with band energies (10 atoms, 20 k-points, bands at 11 k-points): 69 s on 16 vCPUs (Intel Xeon).", "Together these used 69 vCPU-minutes."]}}